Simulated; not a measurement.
{"series": "Diffusion of Pd along interfaces of Ir (fcc)", "what_changes": "the liner or cap", "about": "These values are gathered from the members' own records, and the series may have further members that aren't given here. A pair of members is compared in the methods that have both. The methods disagree on it if two put it in opposite orders, each by more than any stated margin, and it's otherwise too close to tell if one is within that margin. Signs are counted likewise. A percentage is null where the mean size is within the margin. Agreement between methods doesn't show that they're right.", "quantities": [{"quantity": "activation energy in the easiest direction, in eV", "methods_and_checks": ["r²SCAN forms and saddles in the DFT code, from a learned potential's search, with the other methods as single points on those structures, scaled to their own lattices. They're at 0 K, with one defect in a small periodic cell. Each activation energy counts from the lowest state in its own cell, so an interface that binds the mover can have a higher one than the crystal and still carry more. H, B, C, N and O were made to travel only as interstitials. Guests weren't tried inside the liner or cap. This sort missed its lab check, of activation energies along wires' interfaces. Differences between liners or caps were off by 0.39 eV, or 128% of their measured size. Real liners and caps are often amorphous, and ours are crystals."], "members": [{"member": "coincidence interface of Ir(111) with O-terminated α-quartz SiO2(0001)", "note": "For Pd as an interstitial, or on a site beside an interstitial Ir atom, at the interface: in its lowest form the two sides have sheared by 0.4 Å, which one defect couldn't do to a wide interface, so its energy depends on the cell's coverage.", "r²SCAN": 2.07, "PBEsol": 2.28, "RPBE": 2.39}, {"member": "coincidence interface of Ir(111) with Ti-terminated TiN(111)", "note": "For Pd in place of Ir, with one Ir vacancy, at the interface: the host can rebuild around it into a structure that is 0.97 eV lower in r²SCAN, at the relaxations' settings. That was set aside, so its forms here are only metastable, and a route through rebuilt ones might have a lower top.", "r²SCAN": 3.71, "PBEsol": 3.96, "RPBE": 3.44}], "agreement": {"margin": 0.05, "all methods": {"on_each_member's_sign": {"agree": 2, "disagree": 0}, "on_each_pair's_order": {"agree": 1, "disagree": 0}}, "PBEsol against r²SCAN": {"on_each_member's_sign": {"agree": 2, "disagree": 0}, "on_each_pair's_order": {"agree": 1, "disagree": 0}, "mean_difference": 0.23, "mean_absolute_difference_as_percent_of_the_mean_size": 8.0, "mean_absolute_difference_in_changes_between_members_as_percent_of_their_mean_size": 2.4}, "RPBE against r²SCAN": {"on_each_member's_sign": {"agree": 2, "disagree": 0}, "on_each_pair's_order": {"agree": 1, "disagree": 0}, "mean_difference": 0.025, "mean_absolute_difference_as_percent_of_the_mean_size": 10.2, "mean_absolute_difference_in_changes_between_members_as_percent_of_their_mean_size": 36.0}}}, {"quantity": "segregation energy of the lowest state, in eV (negative where it's bound)", "methods_and_checks": ["r²SCAN forms and saddles in the DFT code, from a learned potential's search, with the other methods as single points on those structures, scaled to their own lattices. They're at 0 K, with one defect in a small periodic cell. Each activation energy counts from the lowest state in its own cell, so an interface that binds the mover can have a higher one than the crystal and still carry more. H, B, C, N and O were made to travel only as interstitials. Guests weren't tried inside the liner or cap. This sort missed its lab check, of activation energies along wires' interfaces. Differences between liners or caps were off by 0.39 eV, or 128% of their measured size. Real liners and caps are often amorphous, and ours are crystals."], "members": [{"member": "coincidence interface of Ir(111) with O-terminated α-quartz SiO2(0001)", "note": "For Pd as an interstitial, or on a site beside an interstitial Ir atom, at the interface: in its lowest form the two sides have sheared by 0.4 Å, which one defect couldn't do to a wide interface, so its energy depends on the cell's coverage.", "r²SCAN": -0.92, "PBEsol": -0.88, "RPBE": -0.96}, {"member": "coincidence interface of Ir(111) with Ti-terminated TiN(111)", "note": "For Pd in place of Ir, with one Ir vacancy, at the interface: the host can rebuild around it into a structure that is 0.97 eV lower in r²SCAN, at the relaxations' settings. That was set aside, so its forms here are only metastable, and a route through rebuilt ones might have a lower top.", "r²SCAN": -0.25, "PBEsol": -0.3, "RPBE": -0.25}], "agreement": {"margin": 0.05, "all methods": {"on_each_member's_sign": {"agree": 2, "disagree": 0}, "on_each_pair's_order": {"agree": 1, "disagree": 0}}, "PBEsol against r²SCAN": {"on_each_member's_sign": {"agree": 2, "disagree": 0}, "on_each_pair's_order": {"agree": 1, "disagree": 0}, "mean_difference": -0.005, "mean_absolute_difference_as_percent_of_the_mean_size": 7.7, "mean_absolute_difference_in_changes_between_members_as_percent_of_their_mean_size": 13.4}, "RPBE against r²SCAN": {"on_each_member's_sign": {"agree": 2, "disagree": 0}, "on_each_pair's_order": {"agree": 1, "disagree": 0}, "mean_difference": -0.02, "mean_absolute_difference_as_percent_of_the_mean_size": 3.4, "mean_absolute_difference_in_changes_between_members_as_percent_of_their_mean_size": 6.0}}}, {"quantity": "activation energy in the easiest direction less the perfect crystal's, in eV", "methods_and_checks": ["r²SCAN forms and saddles in the DFT code, from a learned potential's search, with the other methods as single points on those structures, scaled to their own lattices. They're at 0 K, with one defect in a small periodic cell. Each activation energy counts from the lowest state in its own cell, so an interface that binds the mover can have a higher one than the crystal and still carry more. H, B, C, N and O were made to travel only as interstitials. Guests weren't tried inside the liner or cap. This sort missed its lab check, of activation energies along wires' interfaces. Differences between liners or caps were off by 0.39 eV, or 128% of their measured size. Real liners and caps are often amorphous, and ours are crystals."], "members": [{"member": "coincidence interface of Ir(111) with O-terminated α-quartz SiO2(0001)", "note": "For Pd as an interstitial, or on a site beside an interstitial Ir atom, at the interface: in its lowest form the two sides have sheared by 0.4 Å, which one defect couldn't do to a wide interface, so its energy depends on the cell's coverage.", "r²SCAN": -2.09, "PBEsol": -2.27, "RPBE": -1.53}, {"member": "coincidence interface of Ir(111) with Ti-terminated TiN(111)", "note": "For Pd in place of Ir, with one Ir vacancy, at the interface: the host can rebuild around it into a structure that is 0.97 eV lower in r²SCAN, at the relaxations' settings. That was set aside, so its forms here are only metastable, and a route through rebuilt ones might have a lower top.", "r²SCAN": -0.46, "PBEsol": -0.58, "RPBE": -0.48}], "agreement": {"margin": 0.05, "all methods": {"on_each_member's_sign": {"agree": 2, "disagree": 0}, "on_each_pair's_order": {"agree": 1, "disagree": 0}}, "PBEsol against r²SCAN": {"on_each_member's_sign": {"agree": 2, "disagree": 0}, "on_each_pair's_order": {"agree": 1, "disagree": 0}, "mean_difference": -0.15, "mean_absolute_difference_as_percent_of_the_mean_size": 11.8, "mean_absolute_difference_in_changes_between_members_as_percent_of_their_mean_size": 3.7}, "RPBE against r²SCAN": {"on_each_member's_sign": {"agree": 2, "disagree": 0}, "on_each_pair's_order": {"agree": 1, "disagree": 0}, "mean_difference": 0.27, "mean_absolute_difference_as_percent_of_the_mean_size": 22.7, "mean_absolute_difference_in_changes_between_members_as_percent_of_their_mean_size": 35.6}}}, {"quantity": "activation energy of that mover's dilute flux in the easiest direction less the perfect crystal's, in eV (with the segregation energy counted)", "methods_and_checks": ["r²SCAN forms and saddles in the DFT code, from a learned potential's search, with the other methods as single points on those structures, scaled to their own lattices. They're at 0 K, with one defect in a small periodic cell. Each activation energy counts from the lowest state in its own cell, so an interface that binds the mover can have a higher one than the crystal and still carry more. H, B, C, N and O were made to travel only as interstitials. Guests weren't tried inside the liner or cap. This sort missed its lab check, of activation energies along wires' interfaces. Differences between liners or caps were off by 0.39 eV, or 128% of their measured size. Real liners and caps are often amorphous, and ours are crystals."], "members": [{"member": "coincidence interface of Ir(111) with O-terminated α-quartz SiO2(0001)", "note": "For Pd as an interstitial, or on a site beside an interstitial Ir atom, at the interface: in its lowest form the two sides have sheared by 0.4 Å, which one defect couldn't do to a wide interface, so its energy depends on the cell's coverage.", "r²SCAN": -3.01, "PBEsol": -3.15, "RPBE": -2.49}, {"member": "coincidence interface of Ir(111) with Ti-terminated TiN(111)", "note": "For Pd in place of Ir, with one Ir vacancy, at the interface: the host can rebuild around it into a structure that is 0.97 eV lower in r²SCAN, at the relaxations' settings. That was set aside, so its forms here are only metastable, and a route through rebuilt ones might have a lower top.", "r²SCAN": -0.71, "PBEsol": -0.88, "RPBE": -0.73}], "agreement": {"margin": 0.05, "all methods": {"on_each_member's_sign": {"agree": 2, "disagree": 0}, "on_each_pair's_order": {"agree": 1, "disagree": 0}}, "PBEsol against r²SCAN": {"on_each_member's_sign": {"agree": 2, "disagree": 0}, "on_each_pair's_order": {"agree": 1, "disagree": 0}, "mean_difference": -0.155, "mean_absolute_difference_as_percent_of_the_mean_size": 8.3, "mean_absolute_difference_in_changes_between_members_as_percent_of_their_mean_size": 1.3}, "RPBE against r²SCAN": {"on_each_member's_sign": {"agree": 2, "disagree": 0}, "on_each_pair's_order": {"agree": 1, "disagree": 0}, "mean_difference": 0.25, "mean_absolute_difference_as_percent_of_the_mean_size": 14.5, "mean_absolute_difference_in_changes_between_members_as_percent_of_their_mean_size": 23.5}}}]}